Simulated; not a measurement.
{"formula": "Sc5In2Sb", "space_group": "I4/mcm", "property": "Bader charges", "method": {"name": "r²SCAN, with Bader's analysis of the density", "program": "our DFT code", "known_error": "In our tests on over 100 crystals, our DFT code's and VASP's mean charges of an element differed by 0.01 e in the median, and by about 0.3 e at most, in perchlorates, where our DFT code's match a calculation with all the electrons."}, "notes": ["Sites are numbered by element in the order of the structure's list, and are given only where an element's atoms differ by 0.05 e or more.", "A Bader charge is not an oxidation state: in a salt it's usually smaller, and in an alloy it also counts how the atoms share the space.", "Our own script averages the atoms' charges, and gives any maximum of the density on a bond between two like atoms of a non-metal or metalloid to those atoms.", "Electrons between the atoms, as in an electride, count as an atom's unless the density has a maximum there.", "The values leave out spin–orbit coupling."], "caution": "The crystal's structure or ground state is in some doubt; see the notes after the results.", "structure": {"cell": {"a": 7.685, "c": 12.688}, "sites": [["Sc", "4c", 0, 0, 0], ["Sc", "16l", 0.1583, 0.6583, 0.1544], ["In", "8h", 0.3626, 0.8626, 0], ["Sb", "4a", 0, 0, 0.25]], "relaxed_in": "r²SCAN", "starting_structure": "a guess, made by putting other elements into a known structure and scaling its cell"}, "values": {"mean_charges_e": {"Sc": 1.25, "In": -1.9, "Sb": -2.14}, "charges_of_unlike_sites_e": {"Sc1": 1.41, "Sc2": 1.21}, "mean_basin_volumes_Å3": {"Sc": 14.8, "In": 34.8, "Sb": 40.8}, "electrons_outside_the_atoms_per_formula_unit": 0.32}, "ground_state": {"method": "r²SCAN", "program": "our DFT code", "energy_above_hull_meV_per_atom": 66, "magnetic_order": "ferromagnetic"}, "notes_on_the_results": {"notes": ["The density has maxima away from the nuclei, whose 0.32 electrons per formula unit belong to no atom.", "The remaining notes are on the crystal's structure and ground state.", "DFT often gives a metal weak moments that the real one lacks, so this one's may not be real."]}, "run_times": {"this_property": ["Our DFT code, r²SCAN single point with Bader charges (16 atoms, 245 k-points, spin-polarised): 30 s on 16 vCPUs (AMD EPYC)."]}}